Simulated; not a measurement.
{"property": "how strain changes a point defect's energies", "host": "zircon-type HfSiO4", "formula": "HfSiO4", "defect": "Ti on a site of Hf paired with a vacancy of Hf", "symbol": "Ti_Hf–v_Hf", "method": "Plane-wave PAW DFT, in a supercell of 180 sites with one k-point away from Γ, Gaussian smearing of 0.01 eV and no symmetry, at 0 K and without vibrations, dispersion or spin–orbit coupling. Each charge starts from its own lowest site, structure and spin, which a search of many sites, rebonded shapes and random moves had found in r²SCAN and HSE06, without strain and with an older build. HSE06 relaxed the atoms to 0.005 eV/Å without strain, and to 0.01 at each strain of the series. DD-r²SCAN and r²SCAN each moved the atoms again, without strain. Each method has its own lattice and elastic constants, and its cutoff's middle is 510 eV in HSE06, 570 eV in DD-r²SCAN and 570 eV in r²SCAN. DD-r²SCAN is a dielectric-dependent global hybrid on r²SCAN, whose 26.9% of exact exchange is the inverse of r²SCAN's optical permittivity. Each relaxed cell was searched for lower electronic states. A strained one starts from the unstrained structure and magnetic order, so another form may come lower under strain. Dipoles come from the stress less the perfect supercell's, averaged over the defect's own symmetry. Charged formation energies have Kumagai and Oba's correction, with r²SCAN's static permittivity and its slope in the strain. Their dipoles take the band edge's own slope, in place of the program's estimated offset.", "known_error": "Against measurements, and as a share of their mean size, HSE06 missed the volumes of 12 dopants in Si, Ge, GaAs and diamond by 20% on average, the pressure shifts of 16 levels in Si, Ge, GaAs and InP by 19%, and the traceless dipoles of 6 defects in Si and diamond by 26%, with every clear sign right. Most of those levels' shifts are largely the band's own. No other host was checked, and so no oxide or nitride.", "definitions": "Strain and stress are positive in tension. The conventional cell's a lies along x and its b in the plane of x and y, and tensors are listed as xx, yy, zz, yz, xz and xy. The elastic dipole is minus the formation energy's slope in the strain, with the atoms' chemical potentials fixed. The relaxation volume is that energy's slope in the pressure, where 1 Å³ is 6.24 meV/GPa. It's the crystal's change of volume at a fixed number of sites. An atom's listed neighbours are only its nearest, and may leave out bonds that are over about a tenth longer. So these volumes and the series leave out the new site that a vacancy's atom may take elsewhere, which its formation volume and enthalpy would include. A charged defect's values depend on where its electrons go, and have the Fermi level tied to the valence band's top unless they name the conduction band. Where a strain splits either edge, dipoles and slopes take its mean, while the series takes the highest valence state and the lowest conduction one. Under biaxial strain the crystal is a film on the named plane with a free face, and under uniaxial stress a bar along the named direction with free sides, both by linear elasticity. Slopes are for the printed orientation under each equivalent plane or direction. The series takes at each sign the one that lowers the energy most, as if the defect could turn. Each charge is oriented and turned by itself, so the difference of two charges' printed slopes needn't be a level's. The values hold only for the printed form and its copies under the host's symmetry. Any form on an unlike site or along an unlike bond wasn't strained, though it can lie close in energy and have slopes of the other sign.", "notes": ["By the search it can also take the charge -5, -4, +1 and +2, at which it wasn't strained."], "host_crystal": {"space_group": "I4_1/amd", "a_b_c_Å": {"HSE06": [6.591, 6.591, 5.958], "DD-r²SCAN": [6.552, 6.552, 5.937], "r²SCAN": [6.581, 6.581, 5.971]}, "volume_per_atom_Å3": {"HSE06": 10.78, "DD-r²SCAN": 10.62, "r²SCAN": 10.78}, "bulk_modulus_GPa": {"HSE06": 231, "DD-r²SCAN": 248, "r²SCAN": 235}, "elastic_constants_in_HSE06_GPa": {"C11": 438, "C12": 66, "C13": 155, "C33": 507, "C44": 116, "C66": 53}, "band_gap_eV": {"HSE06": 7.24, "DD-r²SCAN": 8.67, "r²SCAN": 5.99}, "gap_under_pressure_meV_per_GPa": {"HSE06": 24.6, "DD-r²SCAN": 24.3, "r²SCAN": 24.8}, "dipole_to_add_per_unit_charge_for_the_conduction_band_in_HSE06_eV": [5.8, 5.8, 5.3, 0.0, 0.0, 0.0]}, "states": [{"charge": 0, "net_spin_μB": 0, "structure_in_HSE06": {"point_group_within_0.1_Å": "1", "in_words": "One Ti has 1 O at 1.83 Å and 6 O at 2.00 to 2.16 Å, and lies 0.18 Å from a site of Hf, which in the perfect crystal has 8 neighbours at a mean 2.19 Å. A site of Hf, which in the perfect crystal has 8 neighbours at a mean 2.19 Å, is empty, with 2 O at 1.86 to 1.89 Å, 4 O at 2.17 to 2.26 Å and 2 O at 2.51 to 2.57 Å from its middle. The host's other largest moves are O by 0.92 Å, O by 0.82 Å, O by 0.67 Å and O by 0.62 Å.", "nearest_atoms_Å": ["Ti -0.01 -1.69 0.82", "O 0.00 0.10 1.19", "O -0.41 0.18 -1.83", "O 1.59 2.02 0.15", "O 0.00 -3.67 1.06", "O -0.01 -2.33 -1.11", "O 2.01 -1.59 0.30", "O -2.02 -1.61 0.31", "O -1.20 -1.76 2.59", "O 1.22 -1.74 2.60", "O 0.62 2.62 1.04", "O -0.02 3.88 -1.16", "O -2.19 1.73 -0.47", "O -1.05 1.09 -2.74", "O 1.44 1.75 -2.89"]}, "Bader_charges_and_volumes_in_HSE06": "Ti +2.50 e and 6.9 Å³; the perfect host's Hf +2.85 e and 9.4 Å³; the perfect host's O -1.54 e and 13.1 Å³; the perfect host's Si +3.30 e and 2.8 Å³", "elastic_dipole_eV": {"HSE06": [-5.1, -4.5, -0.8, -3.3, 0.3, 4.5], "DD-r²SCAN": [-8.4, -8.1, -2.5, -3.0, 0.6, 4.7], "r²SCAN": [-7.0, -7.0, -1.6, -2.8, 0.3, 4.6]}, "relaxation_volume_Å3": {"HSE06": -2.7, "DD-r²SCAN": -4.5, "r²SCAN": -3.9}, "slopes_of_the_formation_energy": {"meV_per_%_of_biaxial_strain": {"(0 0 1)": {"HSE06": 91, "DD-r²SCAN": 149, "r²SCAN": 130}}, "meV_per_%_of_strain_under_uniaxial_stress": {"[1 0 0]": {"HSE06": 46, "DD-r²SCAN": 73, "r²SCAN": 62}, "[0 1 0]": {"HSE06": 41, "DD-r²SCAN": 69, "r²SCAN": 62}}}}, {"charge": -2, "net_spin_μB": 0, "structure_in_HSE06": {"point_group_within_0.1_Å": "1", "in_words": "One Ti has 1 O at 1.81 Å and 6 O at 2.03 to 2.14 Å, and lies 0.18 Å from a site of Hf, which in the perfect crystal has 8 neighbours at a mean 2.19 Å. One O lies between the sites, with 1 O at 1.44 Å and 1 Si at 1.69 Å. A site of Hf, which in the perfect crystal has 8 neighbours at a mean 2.19 Å, is empty, with 4 O at 2.20 to 2.27 Å, 2 O at 2.43 to 2.48 Å and 1 O at 2.64 Å from its middle. A site of O, which in the perfect crystal has 3 neighbours at a mean 2.00 Å, is empty, with 1 Si at 1.48 Å and 1 Ti at 2.38 Å from its middle. The host's other largest moves are O by 0.63 Å, O by 0.55 Å, O by 0.39 Å and Si by 0.33 Å.", "nearest_atoms_Å": ["O -0.26 0.31 1.08", "Ti 1.56 -0.10 -1.60", "O -1.17 0.96 1.99", "Si 1.30 -0.01 1.64", "O -0.22 -0.10 -1.94", "O 2.20 -0.10 0.32", "O 3.63 -0.10 -1.79", "O 1.56 -2.15 -1.09", "O 1.57 1.94 -1.08", "O 1.69 1.09 -3.35", "O 1.69 -1.32 -3.36", "O -3.86 -0.08 0.46", "O -1.72 2.11 -0.28", "O -1.69 -2.32 -0.32", "O -2.93 -0.11 -2.03", "O -1.76 -1.56 2.25"]}, "Bader_charges_and_volumes_in_HSE06": "Ti +2.48 e and 7.0 Å³; O -0.79 e and 12.9 Å³", "elastic_dipole_eV": {"HSE06": [-4.2, 7.7, 4.9, -0.6, -3.7, 2.3], "DD-r²SCAN": [-7.9, 5.1, 3.5, -0.5, -3.2, 2.4], "r²SCAN": [-6.7, 5.7, 4.3, -0.6, -2.8, 2.4]}, "relaxation_volume_Å3": {"HSE06": 1.7, "DD-r²SCAN": -0.2, "r²SCAN": 0.4}, "relaxation_volume_with_the_Fermi_level_at_the_conduction_band_Å3": {"HSE06": -6.2, "DD-r²SCAN": -7.9, "r²SCAN": -7.6}, "slopes_of_the_formation_energy": {"meV_per_%_of_biaxial_strain": {"(0 0 1)": {"HSE06": -5, "DD-r²SCAN": 49, "r²SCAN": 37}}, "meV_per_%_of_strain_under_uniaxial_stress": {"[1 0 0]": {"HSE06": 60, "DD-r²SCAN": 92, "r²SCAN": 83}, "[0 1 0]": {"HSE06": -65, "DD-r²SCAN": -45, "r²SCAN": -48}}}}], "levels": [{"transition": "(0/-2)", "above_the_valence_band_eV": {"HSE06": 1.77, "DD-r²SCAN": 2.43, "r²SCAN": 0.84}, "growth_of_its_distance_from_the_valence_band_meV_per_GPa": {"HSE06": 14, "DD-r²SCAN": 13, "r²SCAN": 13}, "growth_of_its_distance_from_the_conduction_band_meV_per_GPa": {"HSE06": 11, "DD-r²SCAN": 11, "r²SCAN": 11}}], "agreement_of_the_methods": "Each of the defect's volumes and slopes has 3 methods. Of the 11 that aren't close to zero, they differ on the sign of 2 (the volume of the charge -2 and the biaxial slope for the charge -2 on (0 0 1)), and their range is a median 36% of the largest size. They agree on the order of the charges' volumes.", "series_in_HSE06": {"hydrostatic_pressure": {"volume_change_%": [-1.5, 0.0, 1.5], "pressure_GPa": [3.61, 0.0, -3.33], "band_gap_eV": [7.323, 7.238, 7.152], "charge_0": {"change_in_formation_energy_meV": [-98, 0, 17], "mean_distance_from_Ti_to_its_3_nearest_O_Å": [1.953, 1.955, 1.953], "mean_distance_from_an_empty_site_of_Hf_to_its_neighbours_Å": [2.19, 2.212, 2.234]}, "charge_-2": {"change_in_formation_energy_meV": [-13, 0, -71], "mean_distance_from_Ti_to_its_1_nearest_O_Å": [1.802, 1.807, 1.809], "mean_distance_from_an_empty_site_of_Hf_to_its_neighbours_less_any_that_has_left_its_site_Å": [2.331, 2.358, 2.386]}, "(0/-2)_above_the_valence_band_eV": [1.809, 1.766, 1.722]}, "biaxial_strain_on_(0 0 1)": {"strain_%": [-2.0, -1.0, 0.0, 1.0, 2.0], "stress_GPa": [-9.11, -4.33, 0.0, 3.88, 7.31], "volume_change_per_unit_strain": 1.39, "band_gap_eV": [7.374, 7.32, 7.238, 7.15, 7.062], "rise_of_the_valence_top_beyond_its_mean_slope_meV": [-2, 1, 0, 5, 11], "charge_0": {"change_in_formation_energy_meV": [-456, -162, 0, 18, -109], "mean_distance_from_Ti_to_its_3_nearest_O_Å": [1.967, 1.962, 1.955, 1.947, 1.947], "mean_distance_from_an_empty_site_of_Hf_to_its_neighbours_Å": [2.189, 2.201, 2.212, 2.222, 2.231]}, "charge_-2": {"change_in_formation_energy_meV": [-286, -83, 0, -75, -284], "mean_distance_from_Ti_to_its_1_nearest_O_Å": [1.796, 1.803, 1.807, 1.806, 1.8], "mean_distance_from_an_empty_site_of_Hf_to_its_neighbours_less_any_that_has_left_its_site_Å": [2.32, 2.338, 2.358, 2.379, 2.398]}, "(0/-2)_above_the_valence_band_eV": [1.851, 1.805, 1.766, 1.72, 1.679]}, "uniaxial_stress_along_[1 0 0]_unless_another_is_named": {"strain_%": [-1.0, 0.0, 1.0], "stress_GPa": [-4.05, 0.0, 3.74], "volume_change_per_unit_strain": 0.66, "band_gap_eV": [7.277, 7.238, 7.197], "charge_0": {"direction": ["[1 0 0]", null, "[0 1 0]"], "change_in_formation_energy_meV": [-76, 0, 6], "mean_distance_from_Ti_to_its_3_nearest_O_Å": [1.963, 1.955, 1.953], "mean_distance_from_an_empty_site_of_Hf_to_its_neighbours_Å": [2.207, 2.212, 2.216]}, "charge_-2": {"direction": ["[1 0 0]", null, "[0 1 0]"], "change_in_formation_energy_meV": [-102, 0, -91], "mean_distance_from_Ti_to_its_1_nearest_O_Å": [1.799, 1.807, 1.802], "mean_distance_from_an_empty_site_of_Hf_to_its_neighbours_less_any_that_has_left_its_site_Å": [2.351, 2.358, 2.37]}, "(0/-2)_above_the_valence_band_eV": [1.753, 1.766, 1.718]}}, "run_times": ["HSE06 relaxation and search for lower states of the perfect supercell, in the DFT code (180 atoms): 38 s on one H200.", "HSE06 relaxation and search for lower states, in the DFT code, 2 runs (179 atoms): 43 to 45 s each on one H100.", "HSE06 relaxations and searches for lower states under strain of the perfect supercell, in the DFT code, 4 runs (180 atoms): 69 to 143 s each on one H200.", "HSE06 relaxations and searches for lower states under strain, in the DFT code, 2 runs (179 atoms): 288 to 295 s each on one H100.", "DD-r²SCAN relaxation and search for lower states of the perfect supercell, in the DFT code (180 atoms): 55 s on one H200.", "DD-r²SCAN relaxation and search for lower states, in the DFT code, 2 runs (179 atoms): 69 to 96 s each on one H100.", "r²SCAN relaxation and search for lower states of the perfect supercell, in the DFT code (180 atoms): 201 s on 16 vCPUs (AMD EPYC).", "r²SCAN relaxation and search for lower states, in the DFT code, 2 runs (179 atoms): 343 to 483 s each on 16 vCPUs (AMD EPYC 9755, Intel Xeon 6975P-C)."]}